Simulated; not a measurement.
{"property": "local vibrational modes of a defect", "host": "Hf₀.₅Zr₀.₅O₂ in hafnia's polar orthorhombic form, with Hf and Zr in alternate (001) planes", "formula": "HfZrO4", "defect": "C on a site of O paired with C on a site of O", "symbol": "C_O–C_O", "charge": "+2", "space_group_of_the_host": "Pc", "series": ["Local modes of C on a site of O paired with another defect, in Hf₀.₅Zr₀.₅O₂ in hafnia's polar orthorhombic form, with Hf and Zr in alternate (001) planes", "Local modes of C_O–C_O in Hf₀.₅Zr₀.₅O₂ in hafnia's polar orthorhombic form, with Hf and Zr in alternate (001) planes, by charge", "Local modes of C_O–C_O(+2) across hosts"], "method": "Every value is calculated by DFT, and not measured, in the plane-wave PAW program VASP 6.6.1, and is in the meta-GGA r²SCAN unless it's under another method's name. The cell has 96 sites, on the lattice of r²SCAN in our DFT code, with one mean-value k-point, a cutoff of 500 eV and the PAW files C_GW_new, Hf_sv_GW, O_GW_new and Zr_sv_GW. Its charge has a uniform background, and its forces no correction for that. Each run began with a rough one in PBEsol, from neutral atoms, whose mismatch in charge can set off a BRMIX warning there. The form and spin that it starts from were the lowest at this charge in HSE06, in a search of many sites, shapes and spins in our DFT code, on an earlier build, in which this charge is stable for some Fermi levels. That leaves out states whose carrier spreads into the host's bands. Such a search misses a lower form in about 4% of cases. r²SCAN relaxed that start, and moved each light atom (C#2 and C#1) by ±0.02 Å along three axes. The other force constants began as the perfect supercell's in r²SCAN, with guessed springs for new bonds. Those that a local mode needs were then calculated, by further moves along it, until at least 95% of it lay along calculated moves. That analysis is by our own code. To compare methods, the screened hybrid HSE06 and the GGAs PBEsol and RPBE were each set to relax the defect in that cell, and to move it there along the highest of those modes, up to three (only the highest of a degenerate set), allowing for a small change in their shape. All keep that one lattice. Each method's own would change its values. There is no dispersion term, spin–orbit coupling, temperature or zero-point expansion of the lattice.", "lab_check": "For modes of heavier atoms, r²SCAN passed a check against 45 measured lines in semiconductors, with none in an oxide. It found no mode for one. Its harmonic values of the rest were 2.0% off on average and 9% at worst, and its changes between defects in one host were 8% off, with the right sign in 269 of the 270 that were over 3%. HSE06 was about 2% off, and PBEsol and RPBE 3 to 4% too low. Over both H and heavier atoms, 45 isotope shifts were 4.6% off. Most of the measured lines were read in abstracts, reviews and tables, and no mode in a gap of the host's bands was among them.", "known_error": "In 95 defects in oxides, nitrides and other crystals with wide gaps, a cell of about twice this size changed local modes by 0.5% on average and 2.6% at most, but for one that relaxed otherwise. A 2×2×2 k-mesh changed those of about 120 defects by 0.2% on average and 3% at most. Harder PAW files at 950 eV changed 115 defects' modes by 0.5% on average and 7% at most. Moving every atom changed three defects' by at most 0.2%. A mode near a band's edge can count as local in one cell and not in another, and one can be missed if it's weakly localised, above all in a gap, or if it lies mostly on a displaced neighbour. Under 1,000 cm⁻¹ HSE06's values, which come from its forces, are now and then rough. ", "definitions": "A local mode here lies outside the perfect crystal's phonon bands (over 1% above their top, or in a gap and 2.5% clear of them), and has at least 30% of its kinetic energy on the light atoms and their neighbours. The defect's other atoms may have modes of their own, which are given apart, and only where they were calculated and lie over 2% above the bands. The point group is that of the atoms within about 3 Å of the defect, to 0.05 Å. Modes that it makes degenerate are given as one, at their mean, since the cell's shape and its k-points can split them, and can lower the point group too. Wavenumbers are harmonic unless they're called anharmonic, and are for each element's commonest isotope. Whether a mode shows in infrared absorption or Raman scattering isn't calculated. A light atom's force constants and own wavenumbers are with every other atom held, along its three principal axes, and aren't lines of a spectrum. Its quartiles are those of the wavenumbers among which its kinetic energy along that axis is shared once all atoms move. Inside the host's bands these are rough, since they rest mostly on the perfect crystal's force constants, and are no sharp lines. A small v is a vacancy.", "structure_in_r²SCAN": {"shape": "One C lies 0.44 Å from a 3-fold site of O, with 1 C at 1.25 Å, 2 Hf at 2.29 to 2.45 Å, 1 Zr at 2.43 Å and 4 O at 2.60 to 2.85 Å. One C lies between the sites, with 1 C at 1.25 Å, 2 Hf at 2.31 to 2.40 Å, 5 O at 2.33 to 2.96 Å and 1 Zr at 2.60 Å. A 3-fold site of O is empty, 2.36 Å from the C and 1.17 Å from the C. Those two atoms are 1.25 Å apart.", "point_group": "C1", "atoms_Å": {"C#1": "0.000 0.000 0.000", "C#2": "1.241 0.123 -0.086", "Hf#3": "0.430 2.120 0.746", "Hf#4": "3.202 -1.116 0.539", "Zr#5": "0.235 -1.038 -2.185", "Hf#6": "-2.170 -0.994 0.544"}, "largest_force_left_eV/Å": 0.007}, "electrons_in_r²SCAN": {"net_spin_μB": 0, "least_gap_within_one_spin_at_the_k_point_eV": 3.61, "energies_of_other_net_spins_above_it_unrelaxed_eV": {"2 μB": 3.5}}, "top_of_the_host's_phonon_bands_in_r²SCAN": "784 cm⁻¹, from the force constants of a perfect cell of 144 sites. Those lack the long-range field of the longest longitudinal optical waves, which may lie higher, or in a gap. Without that field a gap among the optical bands can also close, and a mode in it then isn't listed.", "local_modes": [{"r²SCAN_wavenumber_cm⁻¹": 1897, "degeneracy": 1, "lies": "142% above the host's phonon bands", "motion": "It mainly stretches C#1–C#2.", "shares_of_its_kinetic_energy": {"C#1": 0.5, "C#2": 0.5}, "moves_for_a_longest_of_1": {"C#1": "-0.99 -0.11 0.07", "C#2": "0.99 0.09 -0.06"}, "changes_of_bonds_with_those_moves": {"C#1–C#2": 2.0, "C#2–Hf#3": 0.29, "C#2–Hf#4": -0.75, "C#2–Zr#5": 0.38, "C#1–Hf#3": 0.27, "C#1–Zr#5": 0.11, "C#1–Hf#6": -0.94}, "isotopes_in_r²SCAN": [{"change": "¹³C in place of ¹²C at C#2 and C#1", "wavenumber_cm⁻¹": 1822, "shift_cm⁻¹": -74.6}], "by_method_cm⁻¹": {"r²SCAN": 1897, "HSE06": 1948, "PBEsol": 1843, "RPBE": 1848}, "methods'_range_as_%_of_their_mean": 5.6}], "light_atoms_in_r²SCAN": [{"atom": "C#2", "neighbours_Å": {"C#1": 1.25, "Hf#3": 2.311, "Hf#4": 2.402, "Zr#5": 2.601}, "principal_axes": [{"axis": "-1.00 -0.08 0.05", "force_constant_eV/Å²": 81.2, "own_wavenumber_cm⁻¹": 1357, "quartiles_cm⁻¹": [260, 770, 1900]}, {"axis": "-0.05 0.88 0.48", "force_constant_eV/Å²": 12.3, "own_wavenumber_cm⁻¹": 527, "quartiles_cm⁻¹": [520, 540, 540]}, {"axis": "-0.08 0.47 -0.88", "force_constant_eV/Å²": 4.2, "own_wavenumber_cm⁻¹": 309, "quartiles_cm⁻¹": [190, 320, 360]}]}, {"atom": "C#1", "neighbours_Å": {"C#2": 1.25, "Hf#3": 2.288, "Zr#5": 2.431, "Hf#6": 2.448}, "principal_axes": [{"axis": "-0.99 -0.11 0.07", "force_constant_eV/Å²": 81.1, "own_wavenumber_cm⁻¹": 1356, "quartiles_cm⁻¹": [260, 730, 1900]}, {"axis": "-0.05 0.83 0.56", "force_constant_eV/Å²": 15.0, "own_wavenumber_cm⁻¹": 583, "quartiles_cm⁻¹": [540, 590, 640]}, {"axis": "-0.12 0.55 -0.83", "force_constant_eV/Å²": 5.37, "own_wavenumber_cm⁻¹": 349, "quartiles_cm⁻¹": [300, 340, 380]}]}], "bonds_by_method_Å": {"C#1–C#2": {"r²SCAN": 1.25, "HSE06": 1.245, "PBEsol": 1.262, "RPBE": 1.262}}, "host_crystal": {"primitive_cell_Å": ["0.0000 5.0511 0.0000", "-0.0077 0.0000 5.0781", "5.2654 0.0000 -0.0080"], "supercell_matrices": {"96 sites": [[0, 0, 2], [1, 2, 0], [-2, 0, 1]]}}, "run_times": ["r²SCAN relaxation, force constants and local modes, in VASP, in the small cell (96 atoms): 2,937 s on 16 vCPUs (Intel Xeon).", "HSE06 relaxation and displacements, in VASP, in the small cell (96 atoms): 5,386 s on 32 vCPUs (AMD EPYC).", "PBEsol relaxation and displacements, in VASP, in the small cell (96 atoms): 1,064 s on 16 vCPUs (Intel Xeon).", "RPBE relaxation and displacements, in VASP, in the small cell (96 atoms): 1,307 s on 16 vCPUs (AMD EPYC).", "r²SCAN single point at another spin, in VASP, in the small cell (96 atoms): 371 s on 16 vCPUs (AMD EPYC)."]}